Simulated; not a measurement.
{"series": "The 180° wall on (010), with the tetragonal pattern kept and the polar layers in register, moving so that each oxygen stays within its own tetrahedron of cations, in HfO₂, a bulk crystal strained across its polar axis, by −1% in both directions, with c relaxed, as in a film, with a defect at (0.25, 0.75, 0.25) of the non-polar parent's cell, in a supercell of 216 sites", "what_changes": "the defect", "about": "These values are gathered from the members' own records, and the series may have further members that aren't given here. A pair of members is compared in the methods that have both. The methods disagree on it if two put it in opposite orders, each by more than any stated margin, and it's otherwise too close to tell if one is within that margin. Signs are counted likewise. A percentage is null where the mean size is within the margin. Agreement between methods doesn't show that they're right.", "quantities": [{"quantity": "the defect's binding energy to the wall, in eV", "methods_and_checks": ["Plane-wave PAW DFT at 0 K in the DFT code. The structures are r²SCAN+rVV10's, and the other methods are single points on those, scaled to their own lattices. No measured binding energy was found. In cells of 1.5 to 2.25 times the area, those of 54 cases in wurtzites changed on average by 7% of their mean size (one more took another form), three in PbTiO₃ by 27% and nine in HfO₂ by 23%."], "members": [{"member": "N in place of O, with a charge of −1", "note": "At 2 of its places the flat wall was no minimum, and all or part of it moved with no barrier. At its lowest place the wall is partway through a step. Holding it there costs more for a larger area, so the binding depends on the defects' spacing.", "r²SCAN+rVV10": 0.254, "r²SCAN": 0.209, "PBEsol": 0.293, "LDA": 0.399, "HSE06": 0.29}, {"member": "a vacancy of O, neutral", "r²SCAN+rVV10": 0.07, "r²SCAN": 0.068, "PBEsol": 0.064, "LDA": 0.06, "HSE06": 0.073}, {"member": "a vacancy of O, with a charge of +2", "note": "At 2 of its places the flat wall was no minimum, and all or part of it moved with no barrier. At its lowest place the wall is partway through a step. Holding it there costs more for a larger area, so the binding depends on the defects' spacing.", "r²SCAN+rVV10": 0.663, "r²SCAN": 0.571, "PBEsol": 0.591, "LDA": 0.702, "HSE06": 0.578}], "agreement": {"margin": 0.02, "all methods": {"on_each_member's_sign": {"agree": 3, "disagree": 0}, "on_each_pair's_order": {"agree": 3, "disagree": 0}}, "r²SCAN against r²SCAN+rVV10": {"on_each_member's_sign": {"agree": 3, "disagree": 0}, "on_each_pair's_order": {"agree": 3, "disagree": 0}, "mean_difference": -0.0463, "mean_absolute_difference_as_percent_of_the_mean_size": 14.1, "mean_absolute_difference_in_changes_between_members_as_percent_of_their_mean_size": 15.2}, "PBEsol against r²SCAN+rVV10": {"on_each_member's_sign": {"agree": 3, "disagree": 0}, "on_each_pair's_order": {"agree": 3, "disagree": 0}, "mean_difference": -0.013, "mean_absolute_difference_as_percent_of_the_mean_size": 11.9, "mean_absolute_difference_in_changes_between_members_as_percent_of_their_mean_size": 18.7}, "LDA against r²SCAN+rVV10": {"on_each_member's_sign": {"agree": 3, "disagree": 0}, "on_each_pair's_order": {"agree": 3, "disagree": 0}, "mean_difference": 0.058, "mean_absolute_difference_as_percent_of_the_mean_size": 19.7, "mean_absolute_difference_in_changes_between_members_as_percent_of_their_mean_size": 26.1}, "HSE06 against r²SCAN+rVV10": {"on_each_member's_sign": {"agree": 3, "disagree": 0}, "on_each_pair's_order": {"agree": 3, "disagree": 0}, "mean_difference": -0.0153, "mean_absolute_difference_as_percent_of_the_mean_size": 12.6, "mean_absolute_difference_in_changes_between_members_as_percent_of_their_mean_size": 20.4}}}, {"quantity": "the highest climb to pass the defect, in the harder direction, less the clean wall's barrier, in eV", "methods_and_checks": ["Plane-wave PAW DFT at 0 K in the DFT code. The structures are r²SCAN+rVV10's, and the other methods are single points on those, scaled to their own lattices. These barriers are for a periodic cell, and none has been checked against a measurement. In AlN eight defects' effects on one changed by 100% of their mean size, on average, in a cell of twice the area."], "members": [{"member": "N in place of O, with a charge of −1", "note": "At 2 of its places the flat wall was no minimum, and all or part of it moved with no barrier. At its lowest place the wall is partway through a step. Holding it there costs more for a larger area, so the binding depends on the defects' spacing. Switching carries the defect along, and a wall that leaves it behind wasn't calculated. The LDA's value may leave out a well halfway through the step.", "r²SCAN+rVV10": 0.255, "r²SCAN": 0.21, "PBEsol": 0.294, "LDA": 0.4, "HSE06": 0.292}, {"member": "a vacancy of O, neutral", "note": "Switching carries the defect along, and a wall that leaves it behind wasn't calculated. The LDA's value may leave out a well halfway through the step.", "r²SCAN+rVV10": 0.07, "r²SCAN": 0.069, "PBEsol": 0.064, "LDA": 0.06, "HSE06": 0.074}, {"member": "a vacancy of O, with a charge of +2", "note": "At 2 of its places the flat wall was no minimum, and all or part of it moved with no barrier. At its lowest place the wall is partway through a step. Holding it there costs more for a larger area, so the binding depends on the defects' spacing. Switching carries the defect along, and a wall that leaves it behind wasn't calculated. The LDA's value may leave out a well halfway through the step.", "r²SCAN+rVV10": 0.685, "r²SCAN": 0.592, "PBEsol": 0.612, "LDA": 0.725, "HSE06": 0.599}], "agreement": {"margin": 0.02, "all methods": {"on_each_member's_sign": {"agree": 3, "disagree": 0}, "on_each_pair's_order": {"agree": 3, "disagree": 0}}, "r²SCAN against r²SCAN+rVV10": {"on_each_member's_sign": {"agree": 3, "disagree": 0}, "on_each_pair's_order": {"agree": 3, "disagree": 0}, "mean_difference": -0.0463, "mean_absolute_difference_as_percent_of_the_mean_size": 13.8, "mean_absolute_difference_in_changes_between_members_as_percent_of_their_mean_size": 15.0}, "PBEsol against r²SCAN+rVV10": {"on_each_member's_sign": {"agree": 3, "disagree": 0}, "on_each_pair's_order": {"agree": 3, "disagree": 0}, "mean_difference": -0.0133, "mean_absolute_difference_as_percent_of_the_mean_size": 11.7, "mean_absolute_difference_in_changes_between_members_as_percent_of_their_mean_size": 18.2}, "LDA against r²SCAN+rVV10": {"on_each_member's_sign": {"agree": 3, "disagree": 0}, "on_each_pair's_order": {"agree": 3, "disagree": 0}, "mean_difference": 0.0583, "mean_absolute_difference_as_percent_of_the_mean_size": 19.3, "mean_absolute_difference_in_changes_between_members_as_percent_of_their_mean_size": 25.2}, "HSE06 against r²SCAN+rVV10": {"on_each_member's_sign": {"agree": 3, "disagree": 0}, "on_each_pair's_order": {"agree": 3, "disagree": 0}, "mean_difference": -0.015, "mean_absolute_difference_as_percent_of_the_mean_size": 12.6, "mean_absolute_difference_in_changes_between_members_as_percent_of_their_mean_size": 20.0}}}]}